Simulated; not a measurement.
{"formula": "Ba2PN3", "space_group": "Cmcm", "property": "band gap", "method": {"name": "HSE06, without phonons or spin–orbit coupling, but for the values that name the coupling", "program": "dft", "known_error": "In our tests on 150 semiconductors to which it gave 1 to 4 eV, HSE06 missed the measured gap by 0.3 eV on average, and was up to about 1 eV too narrow in ionic ones."}, "notes": ["HSE06's band edges were sought on its k-mesh, at points where the ground state's bands lie at or near their edges, and where its own levels pointed to a narrower gap. So a place that symmetry doesn't fix is usually taken from those bands, and is only rough.", "Coordinates of k are in the reciprocal axes of the conventional cell."], "caution": "The crystal's structure or ground state is in some doubt; see the notes after the results.", "values": {"band_gap_eV": 2.61, "gap_type": "indirect", "valence_top_at": "near k = (0, 0.55, 0)", "conduction_bottom_at": "zone-boundary point k = (1, 0, 0)", "least_direct_gap_eV": 2.68, "least_direct_gap_at": "zone-boundary point k = (1, 0, 0)", "band_gap_with_spin_orbit_eV": 2.61}, "structure": {"cell": {"a": 12.145, "b": 6.192, "c": 5.508}, "sites": [["Ba", "8g", 0.1491, 0.267, 0.25], ["P", "4c", 0, 0.8329, 0.25], ["N", "4a", 0, 0, 0], ["N", "8g", 0.1165, 0.7049, 0.25]], "relaxed_in": "r²SCAN", "starting_structure": "a guess, made by putting other elements into another crystal's structure, and relaxing or resizing it with learned potentials"}, "ground_state": {"method": "r²SCAN", "program": "dft", "energy_above_hull_meV_per_atom": 99, "band_gap_eV": 1.87, "magnetic_order": "none"}, "notes_on_the_results": {"notes": ["Spin–orbit coupling doesn't change the gap in r²SCAN on this structure, and so is taken not to change HSE06's.", "The remaining notes are on the crystal's structure and ground state.", "The crystal lies 99 meV per atom above another structure of this formula, one built by analogy with a form of Sr₂CrN₃, in space group P-1."]}, "run_times": {"this_property": ["HSE06 single point with band energies (12 atoms, 48 k-points, bands at 4 k-points): 10 s on 16 vCPUs (AMD EPYC).", "r²SCAN+SOC single point with band energies (12 atoms, 48 k-points, with a search for the band edges over many further k-points): 8 s on 16 vCPUs (Intel Xeon).", "Together these used 4.8 vCPU-minutes.", "Of these, the runs added for a study of the band edges with spin–orbit coupling (methods run: r²SCAN+SOC) used 2.1 vCPU-minutes.", "A calculation may also rest on runs that weren't added for it."]}}